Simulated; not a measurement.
{"formula": "Bi2RuO6", "space_group": "C2/m", "property": "phonon spectrum", "method": {"name": "harmonic phonons by finite displacements in r²SCAN", "program": "Our DFT code for the forces and phonopy 4.13 for the interpolation, with our own scripts for the force constants and sums", "known_error": "In our tests of r²SCAN, 11 of 136 crystals with a measured structure had an imaginary mode, and in 7 crystals whose lowest mode was at 20i to 73i cm⁻¹, VASP's lay within 9 cm⁻¹ of it."}, "notes": ["The force constants are from frozen waves at 8 distinct wavevectors, on a superlattice that is at least 7 Å across.", "Its magnetic state has less symmetry than its space group, as has any distortion that comes with it, which can split modes, and where it makes two kinds of one named point, the softer is listed.", "The zone's boundary is listed only where a wave doubles the cell.", "The dispersion's lines are in the reciprocal axes of the conventional cell, and run from Γ up to the wave that doubles the primitive cell. A point with * is interpolated, which is least sure for the lowest branches, and can make a real mode imaginary. On a superlattice under 10 Å across, a low mode with * can be off by half or more, as one was in our test of HfVGe. The moments make some equivalent directions unlike. Each line is only one of those, and its indices don't say which. Without the LO–TO splitting, its longitudinal modes may be too low at ζ = 0, and any interpolated point is less sure.", "A negative frequency is an imaginary one.", "Wavevectors q are in the reciprocal axes of the conventional cell.", "The vibrations are calculated without spin–orbit coupling, which can shift them with such heavy atoms.", "The remaining notes are on the crystal's structure and ground state.", "The magnetic orders were compared without spin–orbit coupling, which is strong on Ru, and can change which is lowest.", "r²SCAN can choose the wrong magnetic order, or give one to a crystal that really has none."], "caution": "Some of these results are doubtful; see the notes after them.", "values": {"has_imaginary_modes": true, "most_imaginary_frequency_cm-1": -60, "most_imaginary_at": "q = (1/2, 1/2, 0)", "highest_frequency_cm-1": 821, "optical_frequencies_at_gamma_cm-1": [46, 52, 54, 62, 64, 71, 75, 78, 97, 98, 120, 123, 136, 148, 163, 185, 212, 230, 231, 268, 269, 273, 279, 281, 286, 306, 319, 341, 347, 348, 375, 382, 383, 388, 389, 391, 402, 413, 426, 438, 439, 442, 469, 572, 587, 608, 624, 689, 710, 793, 795], "frequencies_at_zone_boundary_cm-1": {"q = (1/2, 1/2, 0)": [-60, 52, 55, 55, 66, 70, 74, 77, 86, 86, 110, 115, 119, 128, 140, 157, 160, 161, 171, 183, 218, 230, 237, 251, 256, 265, 279, 290, 300, 308, 323, 333, 346, 362, 365, 365, 378, 385, 399, 418, 421, 448, 451, 472, 489, 491, 552, 584, 664, 671, 742, 744, 781, 781], "q = (1/2, 1/2, 1/2)": [-50, 40, 57, 62, 69, 71, 76, 79, 85, 89, 113, 123, 130, 132, 136, 148, 153, 161, 169, 176, 209, 234, 246, 250, 251, 265, 280, 293, 300, 303, 317, 317, 335, 335, 360, 373, 377, 387, 414, 419, 421, 447, 469, 475, 488, 490, 556, 582, 668, 668, 737, 749, 779, 783], "q = (1, 0, 0)": [26, 36, 51, 52, 53, 63, 64, 64, 70, 78, 79, 102, 105, 122, 130, 142, 146, 167, 197, 203, 220, 222, 253, 259, 264, 277, 289, 295, 327, 345, 349, 351, 352, 357, 379, 381, 382, 389, 389, 404, 425, 431, 441, 457, 467, 515, 572, 587, 607, 622, 689, 716, 793, 821], "q = (0, 0, 1/2)": [37, 38, 42, 48, 53, 62, 67, 78, 78, 86, 93, 101, 106, 109, 111, 128, 149, 153, 187, 213, 249, 253, 256, 272, 274, 275, 286, 310, 333, 334, 336, 347, 358, 366, 372, 380, 385, 389, 391, 396, 413, 419, 436, 440, 474, 479, 572, 587, 627, 646, 704, 713, 793, 797], "q = (1, 0, 1/2)": [44, 46, 46, 49, 53, 57, 62, 65, 84, 86, 92, 98, 114, 115, 116, 139, 146, 147, 188, 212, 231, 242, 247, 251, 271, 288, 297, 321, 344, 345, 349, 349, 355, 356, 357, 361, 386, 395, 397, 401, 418, 419, 440, 444, 461, 476, 572, 587, 622, 634, 704, 717, 788, 815]}, "dispersion_cm-1": {"(ζ, 0, 0)": {"ζ = 0": [0, 0, 0, 46, 52, 54, 63, 64, 71, 75, 79, 97, 98, 120, 123, 136, 148, 163, 185, 212, 230, 231, 268, 269, 273, 279, 281, 285, 306, 319, 341, 347, 348, 375, 382, 383, 388, 389, 391, 402, 413, 426, 438, 439, 442, 469, 572, 587, 608, 624, 689, 710, 793, 795], "ζ = 1/2*": [17, 26, 39, 48, 52, 54, 64, 64, 73, 75, 78, 99, 111, 121, 130, 136, 147, 161, 188, 210, 226, 227, 259, 265, 269, 273, 289, 291, 315, 330, 344, 348, 353, 367, 382, 383, 384, 389, 390, 404, 426, 430, 440, 446, 468, 471, 572, 587, 607, 624, 689, 714, 790, 811], "ζ = 1": [26, 36, 51, 52, 53, 63, 64, 64, 70, 78, 79, 102, 105, 122, 130, 142, 146, 167, 197, 203, 220, 222, 253, 259, 264, 277, 289, 295, 327, 345, 349, 351, 352, 357, 379, 381, 382, 389, 389, 404, 425, 431, 441, 457, 467, 515, 572, 587, 607, 622, 689, 716, 793, 821]}, "(0, ζ, 0)": {"ζ = 0": [0, 0, 0, 46, 52, 54, 63, 64, 71, 75, 79, 97, 98, 120, 123, 136, 148, 163, 185, 212, 230, 231, 268, 269, 273, 279, 281, 285, 306, 319, 341, 347, 348, 375, 382, 383, 388, 389, 391, 402, 413, 426, 438, 439, 442, 469, 572, 587, 608, 624, 689, 710, 793, 795], "ζ = 1/2*": [-59, 54, 55, 55, 66, 69, 70, 77, 84, 89, 110, 116, 118, 127, 141, 158, 160, 160, 170, 183, 218, 231, 236, 248, 259, 261, 287, 287, 300, 308, 320, 335, 346, 361, 364, 364, 380, 383, 399, 417, 421, 449, 449, 472, 488, 492, 552, 584, 665, 671, 742, 744, 781, 781], "ζ = 1": [26, 36, 51, 52, 53, 63, 64, 64, 70, 78, 79, 102, 105, 122, 130, 142, 146, 167, 197, 203, 220, 222, 253, 259, 264, 277, 289, 295, 327, 345, 349, 351, 352, 357, 379, 381, 382, 389, 389, 404, 425, 431, 441, 457, 467, 515, 572, 587, 607, 622, 689, 716, 793, 821]}, "(0, 0, ζ)": {"ζ = 0": [0, 0, 0, 46, 52, 54, 63, 64, 71, 75, 79, 97, 98, 120, 123, 136, 148, 163, 185, 212, 230, 231, 268, 269, 273, 279, 281, 285, 306, 319, 341, 347, 348, 375, 382, 383, 388, 389, 391, 402, 413, 426, 438, 439, 442, 469, 572, 587, 608, 624, 689, 710, 793, 795], "ζ = 1/4*": [21, 26, 43, 49, 51, 53, 63, 73, 77, 80, 82, 97, 103, 115, 124, 127, 151, 158, 191, 209, 237, 251, 264, 270, 274, 278, 282, 302, 312, 325, 339, 347, 350, 373, 380, 381, 386, 389, 390, 394, 410, 426, 433, 440, 462, 474, 572, 587, 618, 633, 696, 713, 790, 800], "ζ = 1/2": [37, 38, 42, 48, 53, 62, 67, 78, 78, 86, 93, 101, 106, 109, 111, 128, 149, 153, 187, 213, 249, 253, 256, 272, 274, 275, 286, 310, 333, 334, 336, 347, 358, 366, 372, 380, 385, 389, 391, 396, 413, 419, 436, 440, 474, 479, 572, 587, 627, 646, 704, 713, 793, 797]}}, "density_of_states": {"bin_width_cm-1": 50, "percent_of_modes": [5, 14, 11, 6, 6, 9, 10, 10, 8, 6, 0, 3, 2, 3, 3, 3, 0], "percent_imaginary": 0.7}, "mean_frequency_cm-1": null, "zero_point_energy_meV_per_atom": null, "vibrational_entropy_J_per_K_mol_atoms": null, "isochoric_heat_capacity_J_per_K_mol_atoms": null}, "structure": {"cell": {"a": 15.847, "b": 3.809, "c": 8.065, "beta": 102.05}, "sites": [["Bi", "4i", 0.1628, 0, 0.0709], ["Bi", "4i", 0.1771, 0, 0.6066], ["Ru", "4i", 0.4977, 0, 0.2951], ["O", "4i", 0.0045, 0, 0.7016], ["O", "4i", 0.2312, 0, 0.3635], ["O", "4i", 0.2549, 0, 0.8827], ["O", "4i", 0.3887, 0, 0.1691], ["O", "4i", 0.4258, 0, 0.8362], ["O", "4i", 0.4222, 0, 0.4892]], "relaxed_in": "r²SCAN", "starting_structure": "a guess, made by putting other elements into another crystal's structure, and relaxing or resizing it with learned potentials"}, "ground_state": {"method": "r²SCAN", "program": "our DFT code", "energy_above_hull_meV_per_atom": 0, "magnetic_order": "antiferromagnetic"}, "notes_on_the_results": {"notes": ["No Born charges could be had, so the LO–TO splitting is left out near Γ, and the top of each band of modes may be too low. So may the highest frequency, and any gap between the bands may be too wide or not be real.", "There are imaginary modes at 4 of the 8 wavevectors that were calculated. The lowest calculated mode is 60i cm⁻¹ at q = (1/2, 1/2, 0). It has 88% of its kinetic energy on O and 12% on Bi. O moves furthest. So the crystal would distort at 0 K, unless zero-point motion prevents it. Heat can make such a structure stable, which harmonic phonons can't show.", "The sums over the modes don't count as values, since they need every mode to be real. With every imaginary mode, which is 0.7% of all, taken as a real one of the same size, the sums over the zone give a mean frequency of 309 cm⁻¹, a zero-point energy of 57.4 meV per atom, and at 298 K an entropy of 25.0 and a heat capacity of 20.1 J/(K·mol of atoms). The lowest gap in the spectrum runs from 515 to 551 cm⁻¹.", "The forces are those of its calculated antiferromagnetic order at 0 K.", "The remaining notes are on the crystal's structure and ground state.", "The ground state's band edges weren't searched for again with spin–orbit coupling, so its gap with that may be too wide.", "Without a U, the gap in r²SCAN of a compound with moments on an open d shell can be several times too narrow."]}, "run_times": {"this_property": ["Our DFT code, r²SCAN single point, 244 runs (spin-polarised): from 74 s (36 atoms, 144 k-points) to 7.9 min (72 atoms, 72 k-points) on 16 vCPUs, summing to 16 h.", "Our DFT code, PBEsol+U single point, 4 runs (36 atoms, spin-polarised): from 10 s (3×3×3 k-mesh) to 31 s (100 k-points) on 16 vCPUs (AMD EPYC), summing to 83 s.", "Our DFT code, PBEsol+U search for the lowest filling of the orbitals (36 atoms, 8 k-points, spin-polarised, light settings): 14 s on 4 vCPUs (AMD EPYC).", "Our DFT code, PBEsol+U relaxation (36 atoms, 48 k-points, spin-polarised, 8 steps): 53 s on 16 vCPUs (AMD EPYC).", "Our DFT code, PBEsol+U single point with band energies, 3 runs (36 atoms, 100 k-points, spin-polarised): from 49 s (bands at 45 k-points) to 1.9 min (bands at 177 k-points) on 16 vCPUs (AMD EPYC), summing to 4.0 min.", "phonopy, phonon spectrum and thermal properties from given force constants (18 atoms): 2 s on 4 vCPUs (AMD EPYC).", "phonopy, phonon density of states from given force constants (18 atoms): 2 s on 4 vCPUs (AMD EPYC).", "phonopy, phonon dispersion from given force constants (18 atoms): 1 s on 4 vCPUs (AMD EPYC).", "Together these used 261 vCPU-hours."]}}